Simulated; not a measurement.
{"subject": "Diffusion of the Ni vacancy along the (110) twin boundary of NiSi (MnP type)", "series": ["Vacancies, alone or with a guest, diffusing along the (110) twin boundary of NiSi (MnP type), in which the moving element changes", "Diffusion of the Ni vacancy along grain boundaries of NiSi (MnP type), in which the boundary changes"], "method": "Plane-wave PAW r²SCAN, at a cutoff of 480 eV, with no spin–orbit coupling, zero-point energy, tunnelling or entropy. The periodic cell has 144 sites and one defect, 8.3 Å from its images. Its size is fixed, as are the atoms at its second boundary, 12.5 Å away. The perfect crystal's cell has 96 sites, and meshes that are about as dense. A learned potential proposed the defect's forms and the hops between them, some of several atoms at once, within about 4.5 Å of the boundary. An optimiser of ours then relaxed on r²SCAN's forces the forms that might be lowest, and the forms and saddles of the lowest routes, aiming at 0.03 eV/Å, on 6 k-points and with a Gaussian smearing of 0.25 eV. Those runs had no spin. Hops in which atoms pass from site to site in a ring round the cell, or that take an antisite about half its width from the rest of the defect, were left out. Each relaxed hop was traced from end to end, in steps that move no atom by more than about 1 Å, so a short one may have no points but its ends and its top. No frequencies were calculated. Each energy is a single point on 36 k-points, with a search for lower electronic states, extrapolated from a smearing of 0.15 eV. There the program solves a few k-points and interpolates to the rest, and the search's trials take a coarser mesh. The other methods are such single points on r²SCAN's deciding structures, on 36 k-points, scaled to their own volume of NiSi: PBEsol (360 eV, lengths × 0.9978) and RPBE (360 eV, lengths × 1.0162). Lengths, charges and moments are r²SCAN's. A route is a chain of hops that carries the defect on without end, at least partly along the named direction, and its migration barrier is its highest point over that defect's lowest form. Either element could hop into the vacancy, making antisites near it (up to three in the search's starts), so the defect is any such group that lacks one Ni atom, and it travels whole. Routes that need a second vacancy are left out. The clean boundary has the crystal's composition, and a strongly bound defect may mean that a real one doesn't. Each migration barrier counts from the lowest state in its own cell, so where the boundary binds the mover it can have a higher one than the crystal and still carry more.", "known_errors": "In random cases without a gap, a second search, twice as hard and on another potential, changed the easiest direction's value by 0.03 eV on average (2% of the mean value), and by over 0.1 eV in 4 of 32, and the other direction's by 0.02 eV on average (1% of the mean value), and by over 0.1 eV in 3 of 32. In tests, mostly of metals' grain boundaries, a new search in a cell of about twice the area changed the easiest direction's value by 0.15 eV on average (8% of the mean value), and by over 0.1 eV in 7 of 12, and the other direction's by 0.13 eV on average (6% of the mean value), and by over 0.1 eV in 3 of 11. One ordered boundary or interface at 0 K isn't a real one, which is more disordered and has many routes. ", "lab_check": "Too few measurements could be compared to pass or fail our migration barriers in conducting compounds. The mean error of r²SCAN was 1.56 eV for 3 loosely measured activation energies of guests in films of TiN (205% of their size, with all of ours too high). Such measurements disagree widely, and a film may have open gaps between its grains.", "clean_boundary": {"method": "r²SCAN", "crystal": "MnP type", "disorientation_deg": 66.63, "energy_J_m2": 0.647, "excess_volume_A": -0.05, "work_of_separation_J_m2": 3.24, "roomiest_hole_radius_A": 1.94, "roomiest_hole_radius_in_the_bulk_A": 1.93, "repeat_in_coincidence_cells": 1, "found_by": "A search of 999 trials on interatomic potentials, ranked by the learned PET-MAD, varied the grains' slide, the boundary's number of atoms and its repeat, at the crystal's composition. r²SCAN relaxed the lowest candidates, and this is the lowest of those that ended soundly, or the simplest that ties with it."}, "in_the_perfect_crystal": [{"defect": "the Ni vacancy", "searched": {"PET-MAD": {"starts": 283, "forms": 162, "paths": 48}, "r²SCAN": {"forms": 8, "paths": 2, "further_tops_looked_at": 1}}, "forms": [{"form": "A", "emptiest_Ni_site_before_it_was_emptied": {"neighbours_A": {"Si": [2.26, 2.31, 2.31, 2.36, 2.39, 2.39], "Ni": [2.64, 2.64, 2.69, 2.69]}, "next_atom_beyond_those_A": 3.34, "Voronoi_volume_A3": 11.5}, "nearest_atom_to_that_site_now_A": 2.1, "over_the_lowest_form_eV": {"r²SCAN": 0.0}}, {"form": "B", "antisites": ["Si on Ni, 2.4 Å from the empty site"], "element_of_the_empty_site": "Si", "emptiest_Si_site_before_it_was_emptied": {"neighbours_A": {"Ni": [2.26, 2.31, 2.31, 2.36, 2.39, 2.39], "Si": [2.65, 2.65]}, "next_atom_beyond_those_A": 3.16, "Voronoi_volume_A3": 12.3}, "nearest_atom_to_that_site_now_A": 2.16, "over_the_lowest_form_eV": {"r²SCAN": 1.67}}, {"form": "C", "antisites": ["Si on Ni, 2.3 Å from the empty site"], "element_of_the_empty_site": "Si", "emptiest_Si_site_before_it_was_emptied": {"neighbours_A": {"Ni": [2.26, 2.31, 2.31, 2.36, 2.39, 2.39], "Si": [2.65, 2.65]}, "next_atom_beyond_those_A": 3.16, "Voronoi_volume_A3": 12.3}, "nearest_atom_to_that_site_now_A": 2.24, "over_the_lowest_form_eV": {"r²SCAN": 1.77}}, {"form": "D", "antisites": ["Si on Ni, 4.4 Å from the empty site"], "element_of_the_empty_site": "Si", "emptiest_Si_site_before_it_was_emptied": {"neighbours_A": {"Ni": [2.26, 2.31, 2.31, 2.36, 2.39, 2.39], "Si": [2.65, 2.65]}, "next_atom_beyond_those_A": 3.16, "Voronoi_volume_A3": 12.3}, "nearest_atom_to_that_site_now_A": 2.24, "over_the_lowest_form_eV": {"r²SCAN": 2.22}}, {"form": "E", "antisites": ["Si on Ni, 3.9 Å from the empty site"], "element_of_the_empty_site": "Si", "emptiest_Si_site_before_it_was_emptied": {"neighbours_A": {"Ni": [2.26, 2.31, 2.31, 2.36, 2.39, 2.39], "Si": [2.65, 2.65]}, "next_atom_beyond_those_A": 3.16, "Voronoi_volume_A3": 12.3}, "nearest_atom_to_that_site_now_A": 2.26, "over_the_lowest_form_eV": {"r²SCAN": 2.23}}, {"form": "F", "antisites": ["Si on Ni, 3.5 Å from the empty site"], "element_of_the_empty_site": "Si", "emptiest_Si_site_before_it_was_emptied": {"neighbours_A": {"Ni": [2.26, 2.31, 2.31, 2.36, 2.39, 2.39], "Si": [2.65, 2.65]}, "next_atom_beyond_those_A": 3.16, "Voronoi_volume_A3": 12.3}, "nearest_atom_to_that_site_now_A": 2.25, "over_the_lowest_form_eV": {"r²SCAN": 2.25}}, {"form": "G", "antisites": ["Si on Ni, 4.7 Å from the empty site"], "element_of_the_empty_site": "Si", "emptiest_Si_site_before_it_was_emptied": {"neighbours_A": {"Ni": [2.26, 2.31, 2.31, 2.36, 2.39, 2.39], "Si": [2.65, 2.65]}, "next_atom_beyond_those_A": 3.16, "Voronoi_volume_A3": 12.3}, "nearest_atom_to_that_site_now_A": 2.24, "over_the_lowest_form_eV": {"r²SCAN": 2.28}}], "main_hops": [{"hop": 1, "between_forms": ["A", "A"], "atoms_that_move_A": [["Ni", 2.74]], "Ni_at_the_top": {"neighbours_A": {"Si": [2.13, 2.22, 2.25]}, "next_atom_beyond_those_A": 2.5, "Voronoi_volume_A3": 13.7, "Bader_charge_e": -0.44}, "top_over_its_two_ends_eV": {"r²SCAN": [2.12, 2.12]}, "top_over_the_lowest_form_eV": {"r²SCAN": 2.12}}], "lowest_route_in_any_direction": {"hops_in_a_repeat": 2, "repeat_A": 3.34, "highest_hop": 1, "migration_barrier_eV": {"r²SCAN": 2.12, "PBEsol": 2.02, "RPBE": 1.83}}}], "at_the_boundary": [{"defect": "the Ni vacancy", "searched": {"PET-MAD": {"starts": 790, "forms": 257, "paths": 534}, "r²SCAN": {"forms": 9, "paths": 7, "further_tops_looked_at": 12}}, "forms": [{"form": "A", "emptiest_Ni_site_before_it_was_emptied": {"height_A": 1.3, "neighbours_A": {"Si": [2.31, 2.31, 2.33, 2.34, 2.43, 2.64], "Ni": [2.6, 2.65, 2.67, 2.76, 2.77]}, "next_atom_beyond_those_A": 3.21, "Voronoi_volume_A3": 11.8}, "nearest_atom_to_that_site_now_A": 1.99, "over_the_lowest_form_eV": {"r²SCAN": 0.0}}, {"form": "B", "emptiest_Ni_site_before_it_was_emptied": {"height_A": 2.86, "neighbours_A": {"Si": [2.28, 2.28, 2.33, 2.35, 2.37, 2.44], "Ni": [2.62, 2.67, 2.67, 2.7]}, "next_atom_beyond_those_A": 3.27, "Voronoi_volume_A3": 11.5}, "nearest_atom_to_that_site_now_A": 2.13, "over_the_lowest_form_eV": {"r²SCAN": 0.09}}, {"form": "C", "emptiest_Ni_site_before_it_was_emptied": {"height_A": 1.33, "neighbours_A": {"Si": [2.28, 2.29, 2.33, 2.35, 2.4, 2.64], "Ni": [2.62, 2.65, 2.66, 2.66, 2.7]}, "next_atom_beyond_those_A": 3.34, "Voronoi_volume_A3": 11.4}, "nearest_atom_to_that_site_now_A": 2.09, "over_the_lowest_form_eV": {"r²SCAN": 0.17}}, {"form": "D", "emptiest_Ni_site_before_it_was_emptied": {"height_A": 2.73, "neighbours_A": {"Si": [2.25, 2.29, 2.31, 2.36, 2.39, 2.44], "Ni": [2.66, 2.68, 2.68, 2.76]}, "next_atom_beyond_those_A": 3.25, "Voronoi_volume_A3": 11.6}, "nearest_atom_to_that_site_now_A": 2.07, "over_the_lowest_form_eV": {"r²SCAN": 0.21}}, {"form": "E", "emptiest_Ni_site_before_it_was_emptied": {"height_A": 4.16, "neighbours_A": {"Si": [2.27, 2.3, 2.31, 2.36, 2.38, 2.38], "Ni": [2.64, 2.67, 2.67, 2.68]}, "next_atom_beyond_those_A": 3.35, "Voronoi_volume_A3": 11.4}, "nearest_atom_to_that_site_now_A": 2.13, "over_the_lowest_form_eV": {"r²SCAN": 0.52}}, {"form": "F", "emptiest_Ni_site_before_it_was_emptied": {"height_A": 4.2, "neighbours_A": {"Si": [2.28, 2.31, 2.32, 2.35, 2.37, 2.38], "Ni": [2.62, 2.64, 2.67, 2.68]}, "next_atom_beyond_those_A": 3.37, "Voronoi_volume_A3": 11.4}, "nearest_atom_to_that_site_now_A": 2.15, "over_the_lowest_form_eV": {"r²SCAN": 0.55}}, {"form": "G", "antisites": ["Si on Ni, 2.3 Å from the empty site"], "element_of_the_empty_site": "Si", "emptiest_Si_site_before_it_was_emptied": {"height_A": 0.97, "neighbours_A": {"Ni": [2.28, 2.29, 2.29, 2.31, 2.33], "Si": [2.5, 2.54, 2.6]}, "next_atom_beyond_those_A": 3.17, "Voronoi_volume_A3": 12.1}, "nearest_atom_to_that_site_now_A": 1.94, "over_the_lowest_form_eV": {"r²SCAN": 0.82}}, {"form": "H", "antisites": ["Si on Ni, 2.3 Å from the empty site"], "element_of_the_empty_site": "Si", "emptiest_Si_site_before_it_was_emptied": {"height_A": 0.97, "neighbours_A": {"Ni": [2.28, 2.29, 2.29, 2.31, 2.33], "Si": [2.5, 2.54, 2.6]}, "next_atom_beyond_those_A": 3.17, "Voronoi_volume_A3": 12.1}, "nearest_atom_to_that_site_now_A": 1.87, "over_the_lowest_form_eV": {"r²SCAN": 1.0}}], "main_hops": [{"hop": 1, "between_forms": ["C", "A"], "atoms_that_move_A": [["Ni", 2.52]], "Ni_at_the_top": {"height_A": 0.2, "neighbours_A": {"Si": [2.2, 2.27, 2.31, 2.44], "Ni": [2.46, 2.47]}, "next_atom_beyond_those_A": 2.73, "Voronoi_volume_A3": 12.8, "Bader_charge_e": -0.39}, "top_over_its_two_ends_eV": {"r²SCAN": [0.91, 1.08]}, "top_over_the_lowest_form_eV": {"r²SCAN": 1.08}}, {"hop": 2, "between_forms": ["A", "D"], "atoms_that_move_A": [["Ni", 2.86]], "Ni_at_the_top": {"height_A": 1.94, "neighbours_A": {"Si": [2.18, 2.24, 2.29]}, "next_atom_beyond_those_A": 2.53, "Voronoi_volume_A3": 13.8, "Bader_charge_e": -0.32}, "top_over_its_two_ends_eV": {"r²SCAN": [1.62, 1.41]}, "top_over_the_lowest_form_eV": {"r²SCAN": 1.62}}, {"hop": 3, "between_forms": ["D", "C"], "atoms_that_move_A": [["Ni", 2.73]], "Ni_at_the_top": {"height_A": 1.61, "neighbours_A": {"Si": [2.19, 2.21, 2.35, 2.39]}, "next_atom_beyond_those_A": 2.7, "Voronoi_volume_A3": 13.9, "Bader_charge_e": -0.44}, "top_over_its_two_ends_eV": {"r²SCAN": [1.61, 1.65]}, "top_over_the_lowest_form_eV": {"r²SCAN": 1.82}}], "lowest_route_along_[001]": {"hops_in_a_repeat": 6, "repeat_A": {"[001]": 5.57, "[1-10]": 6.11}, "highest_hop": 3, "migration_barrier_eV": {"r²SCAN": 1.82, "PBEsol": 1.8, "RPBE": 1.67}}, "lowest_route_along_[1-10]": {"hops_in_a_repeat": 6, "repeat_A": {"[001]": 5.57, "[1-10]": 6.11}, "highest_hop": 3, "migration_barrier_eV": {"r²SCAN": 1.82, "PBEsol": 1.8, "RPBE": 1.67}}}], "result": {"in the perfect crystal": {"migration_barrier_eV": {"r²SCAN": 2.12, "PBEsol": 2.02, "RPBE": 1.83}}, "along [001]": {"migration_barrier_eV": {"r²SCAN": 1.82, "PBEsol": 1.8, "RPBE": 1.67}}, "along [1-10]": {"migration_barrier_eV": {"r²SCAN": 1.82, "PBEsol": 1.8, "RPBE": 1.67}}, "segregation_energy_eV_negative_if_bound": {"r²SCAN": -0.44, "PBEsol": -0.38, "RPBE": -0.4}, "easiest_top_over_the_lowest_state_in_the_perfect_crystal_eV": {"r²SCAN": 1.38, "PBEsol": 1.42, "RPBE": 1.28}, "easiest_direction_less_the_perfect_crystal_eV": {"r²SCAN": -0.3, "PBEsol": -0.22, "RPBE": -0.15}, "agreement": "The methods agree on the sign. In r²SCAN, PBEsol and RPBE the migration barrier is lower along the boundary. They span 0.15 eV, or 50% of the largest.", "with_the_segregation_energy_counted": {"about": "That difference plus the segregation energy is the change in the activation energy of the flux that this defect carries, while it's dilute and in equilibrium with the perfect crystal. A strongly bound one soon fills its sites, and then gains less. Another defect may carry more.", "easiest_direction_less_the_perfect_crystal_eV": {"r²SCAN": -0.74, "PBEsol": -0.6, "RPBE": -0.55}, "agreement": "The methods agree on the sign. In r²SCAN, PBEsol and RPBE that flux has a lower activation energy along the boundary. They span 0.19 eV, or 26% of the largest."}, "log10_rates": {"about": "The common logarithm of (kT/h) exp(−E/kT), per second, with that migration barrier as E. The prefactor is assumed, and entropies and correlation are left out, so it may be off by a few powers of ten. It's for a defect that is already there.", "at_100_C": {"easiest direction": {"r²SCAN": -11.7, "PBEsol": -11.4, "RPBE": -9.7, "spread": 2.0}, "perfect crystal": {"r²SCAN": -15.7, "PBEsol": -14.4, "RPBE": -11.8, "spread": 3.9}}, "at_400_C": {"easiest direction": {"r²SCAN": -0.5, "PBEsol": -0.3, "RPBE": 0.6, "spread": 1.1}, "perfect crystal": {"r²SCAN": -2.7, "PBEsol": -2.0, "RPBE": -0.6, "spread": 2.1}}}}, "structures": {"of": "the Ni vacancy, at the boundary, relaxed in r²SCAN", "cell_A": [[5.5689, 6.1081, 0.0], [-5.5689, 6.1081, 0.0], [0.0, 0.0, 25.0817]], "boundary_at_z_A": 12.54, "symbols": "Si Si Si Si Si Si Si Si Si Si Si Si Ni Ni Ni Ni Ni Ni Ni Ni Ni Ni Ni Ni Si Si Si Si Si Si Si Si Si Si Si Si Si Si Si Si Si Si Si Si Si Si Si Si Si Si Si Si Si Si Si Si Si Si Si Si Si Si Si Si Si Si Si Si Si Si Si Si Si Si Si Si Si Si Si Si Si Si Si Si Ni Ni Ni Ni Ni Ni Ni Ni Ni Ni Ni Ni Ni Ni Ni Ni Ni Ni Ni Ni Ni Ni Ni Ni Ni Ni Ni Ni Ni Ni Ni Ni Ni Ni Ni Ni Ni Ni Ni Ni Ni Ni Ni Ni Ni Ni Ni Ni Ni Ni Ni Ni Ni Ni Ni Ni Ni Ni Ni", "lowest_form_A": [[4.61, 3.31, 0.41], [3.81, 0.9, 0.97], [0.95, 5.47, 1.93], [3.74, 2.42, 23.15], [1.02, 3.96, 24.11], [1.82, 0.26, 24.67], [4.61, 9.42, 0.41], [3.81, 7.01, 0.97], [0.95, 11.58, 1.93], [3.74, 8.52, 23.15], [1.02, 10.06, 24.11], [1.82, 6.37, 24.67], [5.26, 5.53, 0.01], [3.11, 4.83, 1.3], [0.39, 1.62, 1.34], [3.17, 4.68, 23.75], [0.33, 1.78, 23.78], [2.47, 2.48, 25.08], [5.26, 11.64, 0.01], [3.11, 10.94, 1.3], [0.39, 7.73, 1.34], [3.17, 10.78, 23.75], [0.33, 7.89, 23.78], [2.47, 8.59, 25.08], [1.89, 3.08, 2.24], [4.66, 1.53, 3.27], [3.72, 5.16, 3.64], [0.94, 3.66, 4.66], [1.86, 1.23, 5.1], [4.66, 5.8, 6.09], [3.72, 3.37, 6.47], [0.93, 1.81, 7.47], [1.82, 5.49, 7.85], [4.65, 3.99, 8.88], [3.69, 1.52, 9.28], [0.9, 6.07, 10.29], [1.88, 3.7, 10.61], [4.65, 2.26, 11.58], [3.92, 5.66, 11.91], [0.96, 2.82, 12.94], [1.83, 5.23, 13.47], [4.63, 0.66, 14.47], [3.68, 3.04, 14.78], [0.91, 4.59, 15.8], [1.85, 0.96, 16.18], [4.62, 2.45, 17.21], [3.71, 4.89, 17.63], [0.92, 0.32, 18.61], [1.85, 2.76, 19.0], [4.64, 4.29, 19.99], [3.72, 0.61, 20.43], [0.93, 2.12, 21.44], [1.88, 4.59, 21.81], [4.67, 0.03, 22.84], [1.89, 9.19, 2.24], [4.67, 7.64, 3.28], [3.72, 11.27, 3.64], [0.95, 9.77, 4.65], [1.87, 7.34, 5.1], [4.65, 11.91, 6.07], [3.7, 9.46, 6.47], [0.94, 7.93, 7.43], [1.87, 11.61, 7.9], [4.64, 10.1, 8.92], [3.7, 7.64, 9.29], [0.89, 12.14, 10.38], [1.72, 9.83, 10.6], [4.53, 8.25, 11.59], [3.79, 11.99, 12.13], [0.98, 8.87, 13.04], [1.75, 11.34, 13.48], [4.61, 6.76, 14.46], [3.68, 9.17, 14.77], [0.9, 10.7, 15.8], [1.85, 7.06, 16.2], [4.62, 8.56, 17.19], [3.7, 11.0, 17.62], [0.92, 6.42, 18.62], [1.86, 8.86, 19.01], [4.64, 10.4, 19.98], [3.73, 6.72, 20.43], [0.93, 8.22, 21.45], [1.88, 10.7, 21.81], [4.67, 6.14, 22.84], [5.22, 3.76, 2.73], [2.46, 0.79, 2.87], [0.35, 5.92, 4.16], [3.13, 2.94, 4.2], [5.23, 1.96, 5.52], [2.45, 5.08, 5.57], [0.32, 4.07, 6.96], [3.13, 1.1, 7.0], [5.23, 0.12, 8.33], [2.45, 3.24, 8.38], [0.34, 2.26, 9.7], [3.12, 5.42, 9.73], [2.44, 1.45, 11.22], [3.11, 3.6, 12.55], [0.3, 0.59, 12.56], [2.45, 1.29, 13.86], [5.18, 4.49, 13.85], [0.34, 2.36, 15.27], [3.11, 5.33, 15.4], [5.22, 0.19, 16.7], [2.44, 3.18, 16.73], [0.34, 4.15, 18.07], [3.12, 1.03, 18.13], [5.23, 2.04, 19.5], [2.44, 5.02, 19.55], [0.34, 6.0, 20.88], [3.13, 2.87, 20.91], [5.24, 3.85, 22.22], [2.44, 0.71, 22.35], [5.22, 9.87, 2.74], [2.46, 6.9, 2.87], [0.35, 12.03, 4.17], [3.13, 9.05, 4.2], [5.23, 8.07, 5.54], [2.45, 11.19, 5.58], [0.36, 10.2, 6.94], [3.14, 7.19, 7.02], [5.26, 6.21, 8.39], [2.44, 9.35, 8.38], [0.31, 8.36, 9.65], [3.16, 11.51, 9.83], [2.42, 7.5, 11.23], [5.26, 10.42, 11.24], [3.06, 9.76, 12.49], [0.34, 6.67, 12.55], [2.45, 7.41, 13.92], [5.2, 10.62, 13.87], [0.34, 8.47, 15.31], [3.1, 11.44, 15.38], [5.22, 6.31, 16.7], [2.44, 9.29, 16.74], [0.34, 10.26, 18.07], [3.12, 7.14, 18.13], [5.23, 8.14, 19.5], [2.44, 11.13, 19.54], [0.34, 12.11, 20.88], [3.13, 8.98, 20.92], [5.24, 9.96, 22.22], [2.44, 6.82, 22.35]], "top_of_the_easiest_route_A": [[4.61, 3.31, 0.41], [3.81, 0.9, 0.97], [0.95, 5.47, 1.93], [3.74, 2.42, 23.15], [1.02, 3.96, 24.11], [1.82, 0.26, 24.67], [4.61, 9.42, 0.41], [3.81, 7.01, 0.97], [0.95, 11.58, 1.93], [3.74, 8.52, 23.15], [1.02, 10.06, 24.11], [1.82, 6.37, 24.67], [5.26, 5.53, 0.01], [3.11, 4.83, 1.3], [0.39, 1.62, 1.34], [3.17, 4.68, 23.75], [0.33, 1.78, 23.78], [2.47, 2.48, 25.08], [5.26, 11.64, 0.01], [3.11, 10.94, 1.3], [0.39, 7.73, 1.34], [3.17, 10.78, 23.75], [0.33, 7.89, 23.78], [2.47, 8.59, 25.08], [1.89, 3.08, 2.24], [4.66, 1.52, 3.27], [3.71, 5.15, 3.64], [0.94, 3.66, 4.68], [1.85, 1.22, 5.09], [4.66, 5.77, 6.1], [3.71, 3.37, 6.46], [0.92, 1.84, 7.47], [1.85, 5.51, 8.18], [4.51, 4.17, 8.97], [3.65, 1.56, 9.22], [0.26, 6.08, 10.36], [1.76, 3.76, 10.54], [4.58, 2.12, 11.49], [3.98, 5.69, 12.42], [0.9, 2.8, 12.82], [1.74, 5.2, 13.43], [4.6, 0.64, 14.47], [3.66, 3.02, 14.76], [0.9, 4.61, 15.78], [1.86, 0.97, 16.17], [4.62, 2.47, 17.2], [3.7, 4.9, 17.6], [0.93, 0.32, 18.61], [1.86, 2.76, 18.99], [4.64, 4.3, 19.99], [3.73, 0.62, 20.43], [0.94, 2.12, 21.45], [1.88, 4.59, 21.8], [4.68, 0.03, 22.84], [1.89, 9.19, 2.24], [4.67, 7.63, 3.28], [3.72, 11.27, 3.64], [0.94, 9.77, 4.68], [1.87, 7.32, 5.11], [4.64, 11.89, 6.05], [3.7, 9.44, 6.49], [0.94, 7.9, 7.42], [1.89, 11.57, 7.87], [4.63, 9.99, 8.89], [3.53, 7.32, 9.31], [0.94, 12.12, 10.28], [1.94, 9.75, 10.58], [4.15, 7.95, 11.57], [3.75, 11.89, 12.14], [0.94, 8.9, 13.0], [1.79, 11.31, 13.54], [4.68, 6.79, 14.49], [3.68, 9.15, 14.78], [0.93, 10.69, 15.84], [1.87, 7.06, 16.17], [4.64, 8.57, 17.2], [3.72, 10.99, 17.64], [0.93, 6.43, 18.61], [1.86, 8.87, 19.01], [4.65, 10.41, 19.98], [3.73, 6.73, 20.43], [0.93, 8.23, 21.44], [1.88, 10.7, 21.81], [4.68, 6.14, 22.84], [5.23, 3.75, 2.75], [2.46, 0.79, 2.86], [0.35, 5.91, 4.16], [3.12, 2.93, 4.2], [5.22, 1.96, 5.52], [2.45, 5.08, 5.58], [0.34, 4.1, 6.99], [3.12, 1.1, 6.98], [5.18, 0.13, 8.26], [2.42, 3.28, 8.36], [0.24, 2.14, 9.8], [2.43, 1.42, 11.19], [5.39, 4.23, 11.31], [3.09, 3.61, 12.46], [0.38, 0.59, 12.5], [2.45, 1.3, 13.83], [5.2, 4.47, 13.93], [0.36, 2.38, 15.26], [3.12, 5.34, 15.32], [5.23, 0.21, 16.7], [2.44, 3.2, 16.71], [0.35, 4.17, 18.07], [3.12, 1.04, 18.12], [5.23, 2.04, 19.5], [2.45, 5.03, 19.54], [0.35, 6.0, 20.88], [3.13, 2.88, 20.91], [5.24, 3.85, 22.22], [2.44, 0.71, 22.34], [5.23, 9.86, 2.74], [2.46, 6.89, 2.87], [0.34, 12.01, 4.16], [3.13, 9.04, 4.21], [5.22, 8.05, 5.54], [2.46, 11.18, 5.58], [0.34, 10.15, 7.01], [3.11, 7.13, 7.05], [5.29, 6.23, 8.31], [2.46, 9.26, 8.41], [0.25, 8.48, 9.54], [3.22, 11.52, 9.79], [2.4, 5.98, 10.93], [5.07, 10.18, 11.23], [3.04, 9.66, 12.58], [0.3, 6.7, 12.57], [2.51, 7.38, 13.79], [5.17, 10.6, 13.84], [0.34, 8.45, 15.28], [3.12, 11.44, 15.43], [5.23, 6.31, 16.7], [2.45, 9.27, 16.74], [0.34, 10.27, 18.08], [3.13, 7.15, 18.13], [5.24, 8.15, 19.5], [2.45, 11.14, 19.55], [0.35, 12.11, 20.88], [3.13, 8.98, 20.92], [5.24, 9.96, 22.21], [2.44, 6.82, 22.35]]}, "run_times": ["search for forms and paths on the learned potential PET-MAD (143 atoms): 4,825 s on 16 vCPUs (AMD EPYC).", "r²SCAN relaxations of forms, paths and saddles in the DFT code, 24 runs (95 to 143 atoms): 198 to 8,671 s each on 8 vCPUs (AMD EPYC, Intel Xeon).", "search for forms and paths on the learned potential PET-MAD, 10 runs (95 to 143 atoms): 4 to 1,739 s each on 8 vCPUs (AMD EPYC).", "r²SCAN single point, with a search for lower electronic states, in the DFT code, 11 runs (143 atoms): 396 to 1,184 s each on 16 vCPUs (AMD EPYC, AMD EPYC 9R45, Intel Xeon, Intel Xeon 6975P-C).", "PBEsol stresses of the perfect crystal, for its lattice, in the DFT code (8 atoms): 54 s on 16 vCPUs (AMD EPYC).", "PBEsol single point, with a search for lower electronic states, in the DFT code, 2 runs (143 atoms): 22 to 23 s each on one H100.", "RPBE stresses of the perfect crystal, for its lattice, in the DFT code (8 atoms): 49 s on 16 vCPUs (AMD EPYC).", "RPBE single point, with a search for lower electronic states, in the DFT code, 2 runs (143 atoms): 19 to 20 s each on one H100.", "r²SCAN single point, with a search for lower electronic states, in the DFT code (144 atoms): 32 s on one H200.", "PBEsol single point, with a search for lower electronic states, in the DFT code (144 atoms): 21 s on one H200.", "RPBE single point, with a search for lower electronic states, in the DFT code (144 atoms): 19 s on one H200.", "r²SCAN single point, with a search for lower electronic states, in the DFT code, 9 runs (95 to 96 atoms): 413 to 581 s each on 8 vCPUs (AMD EPYC).", "PBEsol single point, with a search for lower electronic states, in the DFT code, 3 runs (95 to 96 atoms): 172 to 261 s each on 8 vCPUs (AMD EPYC).", "RPBE single point, with a search for lower electronic states, in the DFT code, 3 runs (95 to 96 atoms): 156 to 266 s each on 8 vCPUs (AMD EPYC)."]}